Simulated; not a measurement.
{"title": "CBr₄(g) → CBr₃* + Br*, at an adatom and the nearest rest atom (bare Al and bare Al) on AlN(0001)-2×2 with Al adatoms", "sort": "dissociative adsorption", "series": [{"series": "dissociative adsorption, as the reaction changes (crystal: AlN; face: (0001)-2×2 with metal adatoms; cover of the other sites: none; at an adatom and the nearest rest atom (bare Al and bare Al))", "what_changes": "the reaction", "here": "CBr₄(g) → CBr₃* + Br*"}, {"series": "dissociative adsorption, as the crystal changes (reaction: CBr₄(g) → CBr₃* + Br*; face: (0001)-2×2 with metal adatoms; cover of the other sites: none; site: an adatom and the nearest rest atom)", "what_changes": "the crystal", "here": "AlN, at an adatom and the nearest rest atom (bare Al and bare Al)"}, {"series": "dissociative adsorption, as the face changes (reaction: CBr₄(g) → CBr₃* + Br*; crystal: AlN; cover of the other sites: none)", "what_changes": "the face", "here": "(0001)-2×2 with metal adatoms, at an adatom and the nearest rest atom (bare Al and bare Al)"}], "method": "The structures were to be converged with r²SCAN+rVV10 on a slab, in VASP 6.6.1, after any search for them with a learned potential.", "no_result": "The search with the potential found no path. Nor did the potential find a product that holds together.", "run_times": ["relaxations with the learned potential PET-MAD and D3(BJ) (120 atoms): 44 s on 8 vCPUs (AMD EPYC).", "search for the step's paths with the learned potential PET-MAD and D3(BJ) (125 atoms): 5,441 s on 16 vCPUs (AMD EPYC).", "search for the lowest product with the learned potential PET-MAD and D3(BJ) (125 atoms): 393 s on 16 vCPUs (AMD EPYC).", "r²SCAN+rVV10 relaxation in VASP, with the learned potential PET-MAD choosing the steps (120 atoms): 628 s on 32 vCPUs (AMD EPYC).", "r²SCAN+rVV10 single point in VASP, after a rough start in RPBE (120 atoms): 335 s on 32 vCPUs (AMD EPYC).", "r²SCAN+rVV10 relaxation of a molecule in VASP, with the learned potential PET-MAD choosing the steps (5 atoms): 220 s on 8 vCPUs (Intel Xeon).", "r²SCAN+rVV10 single point of a molecule in VASP, after a rough start in RPBE (5 atoms): 391 s on 8 vCPUs (AMD EPYC)."]}